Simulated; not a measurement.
{"formula": "Zr4Mn3Ir", "space_group": "P2/m", "property": "orbital make-up of the electronic states", "method": {"name": "r²SCAN, with Löwdin's projections of the states", "program": "our DFT code", "known_error": "In our tests on 61 crystals, our DFT code and VASP agreed within 0.05 eV on a centre and 1 point on a share nine times in ten, but another choice of orbitals often changes a share by 10 to 60% of itself, and typically moves a centre by 0.1 eV, or by 0.3 for an early metal's d and 0.7 for a metal's p."}, "notes": ["Our DFT code projects the states on free atoms' orbitals, made orthogonal by Löwdin's method, and our own script averages over energy, so counts and shares are approximate.", "A shell's centre is the mean energy of the middle 80% of its filled states, over all its element's atoms, and its marks are the means around their 10% and 90% points. Its count includes its share of the bonds, so a formally empty shell has one too.", "Energies are from the Fermi level, and states are counted down to −12 eV, or −17 for Zr 4d. A shell may have gaps between its marks, so its centre is a mean and needn't be a level. Weight in a distant band can pull a mark far out, and the centre too.", "Densities of states are of both spins, and are converged to about 5%, except beside narrow peaks and in dips. Those at the Fermi level are averaged over about 0.1 eV, so beside a steep edge they take in its tail.", "The rest of the states lies in shells that aren't named, such as most elements' outer s, or in no orbital, as between the atoms. Most metals' empty p shells aren't projected on, so their neighbours' counts and shares take in part of that weight.", "These states are calculated without spin–orbit coupling, which would split Ir 5d.", "The remaining notes are on the crystal's structure and ground state.", "r²SCAN can give a metal moments that are too large, or that the real one lacks, and can choose the wrong order.", "r²SCAN's large moments on Mn made several metals' volumes over 5% too large in our tests."], "caution": "The crystal's structure or ground state is in some doubt; see the notes after the results.", "structure": {"cell": {"a": 4.874, "b": 3.146, "c": 9.664, "beta": 96.95}, "sites": [["Zr", "1a", 0, 0, 0], ["Zr", "1c", 0, 0, 0.5], ["Zr", "2m", 0.4488, 0, 0.2572], ["Mn", "1e", 0.5, 0.5, 0], ["Mn", "2n", 0.0783, 0.5, 0.7606], ["Ir", "1h", 0.5, 0.5, 0.5]], "relaxed_in": "r²SCAN", "starting_structure": "a guess, made by putting other elements into a known structure and scaling its cell"}, "values": {"filled_shells": {"Zr 4d": {"electrons_per_atom": 3.2, "centre_eV": -2.08, "lower_mark_eV": -4.3, "upper_mark_eV": -0.4}, "Mn 3d": {"electrons_per_atom": 5.6, "centre_eV": -2.56, "lower_mark_eV": -3.7, "upper_mark_eV": -0.8}, "Ir 5d": {"electrons_per_atom": 8.0, "centre_eV": -3.51, "lower_mark_eV": -4.6, "upper_mark_eV": -2.0}}, "states_at_the_fermi_level_per_eV_per_atom": 0.73, "mean_states_per_eV_per_atom_in_ranges_from_the_fermi_level": {"−1.5 to 0 eV": 0.94, "−0.3 to 0 eV": 0.6, "0 to 0.3 eV": 0.85, "0 to 1.5 eV": 1.06}, "shares_at_the_fermi_level_percent": {"Zr 4d": 53, "Mn 3d": 24, "Ir 5d": 6, "the rest": 17}, "states_at_the_fermi_level_per_eV_per_atom_of_its_element": {"Zr 4d": 0.77, "Mn 3d": 0.47, "Ir 5d": 0.37}}, "ground_state": {"method": "r²SCAN", "program": "our DFT code", "energy_above_hull_meV_per_atom": 126, "magnetic_order": "antiferromagnetic"}, "notes_on_the_results": {"notes": ["Within 1.5 eV of the Fermi level the density of states, per eV and atom and averaged over about 0.1 eV, is highest (1.38) at +1.40 eV. Within 1.5 eV of the Fermi level it is lowest (0.58) at −0.20 eV.", "The remaining notes are on the crystal's structure and ground state.", "The crystal's relaxation began in space group Pmmm with 8 atoms in the primitive cell, and didn't keep that symmetry.", "Against the structure on which the magnetic orders were first compared, the lowest one's relaxation strains the crystal by up to 8.2% and shifts atoms by up to 0.38 Å."]}, "run_times": {"this_property": ["Our DFT code, r²SCAN single point with density of states (16 atoms, 176 k-points, 1,029-point k-mesh for the density of states, spin-polarised): 1.8 min on 16 vCPUs (AMD EPYC)."]}}